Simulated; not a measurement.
{"reaction": "IrH(PF3)3 + CH3CH2I → IrH(C2H5)I(PF3)3", "what": "Oxidative addition in the gas: the metal inserts into the C–I bond of CH3CH2I.", "about": "One reaction of two uncharged molecules in the gas. The first is a precursor for atomic layer or chemical vapour deposition, a fragment of one or the product of its earlier exchanges, and the other a co-reactant, etchant, by-product or radical that it may meet. Such reactions run where doses overlap, and are only analogues of those on a surface. The reaction was listed by rule, so the same pair may react faster in another way, and its molecules may never have been made. Each is taken as a monomer, though some, such as BH3 and many of Al's, dimerise. Formulas show which atoms are joined, and no multiple bonds.", "method": {"program": "PySCF 2.15.1, in Gaussian basis sets with density fitting. Elements beyond Kr have scalar-relativistic core potentials, and lighter ones no relativity.", "search": "The learned potential OrbMol-v2 searched each molecule's shapes, conformers and spins. It sought the path from random guesses with the bonds half made, and by drawing the free molecules together, and followed each saddle down on both sides. Isomers of one complex are taken to interconvert freely.", "structures": "The lowest few forms of each molecule and the lowest path's saddles were relaxed in ωB97X-D3(BJ), in def2-TZVP with def2-SVP on C and H. So were that path's intermediates, and the reactants' complex and the deepest one where the potential binds them by over 34 kJ/mol, in one whole spin. That functional also gave the harmonic vibrations (by finite differences), the dipoles, the Mayer bond orders and the Hirshfeld charges, whose free atoms are spherical, spin-restricted Hartree–Fock ones.", "energies": "Single points on those structures in def2-TZVPD, with no counterpoise correction. ωB97M-V is the main method, and each molecule has the spin that is lowest in it. Open shells are unrestricted, and so is a singlet saddle, pair's complex or molecule with a partly filled d shell, where ωB97X-D3(BJ) finds that lower. Those states were tested for stability only in that functional, from which the others start. The d⁰ molecules of Cr, Ru and Os were tested too, unless a doubt says otherwise, but are taken as open shells only where all four functionals prefer that by 8 kJ/mol or more, since exact exchange favours it. Other singlet molecules are restricted and untested. r²SCAN has no exact exchange, and usually puts barriers too low. Spin–orbit coupling is left out, but for the levels of free O, OH and halogen atoms, which are from separate first-order PBE0 runs in our DFT code.", "thermal_terms": "Ideal gases at 1 bar, of rigid rotors with unscaled harmonic vibrations, each in one conformer. The entropy of modes under about 100 cm⁻¹ is damped by Grimme's formula. All the methods share these terms.", "rates": "Transition-state theory from the free reactants over each saddle, with Eckart's tunnelling. That is in series with their meeting, as hard spheres 5 Å across, and with the products' parting, by detailed balance with such a meeting (or for a single product, with its falling apart at kT/h). They're forward rates, in the limit of high pressure, with any complex in a steady state. An error of 10 kJ/mol changes one eightfold at 300 °C. The shared entropies' error can be tenfold too, and isn't in the spread."}, "known_errors": ["Against measurements on small molecules, ωB97M-V missed three of our five marks. Its reaction enthalpies are off by 7 kJ/mol on average (8%) in 27 cases with no transition metal, which passed, and by 20 (24%) in 14 with one, which missed. Its 16 rates of abstraction are off threefold on average, which passed. Its 12 other rates are off twentyfold, and their changes between like cases by 106%, which missed. The worst are its only two of transition metals: Ti(NMe2)4 with NH3 is ten million times too slow, for no known reason, and Fe(CO)4 with H2, which changes spin, 20,000 times too fast. Its 20 activation energies are off by 7 kJ/mol (42%), which missed. In that order CCSD(T), which lacks that Ti case, is off by 6%, 16%, elevenfold, eightfold and 21%. Four more cases have no calculated rate. Nearly all the rates are of silanes and germanes, and none is of Mo, W, Ru, Rh or Ir, nor of an exchange between centres, a silylation, an addition to an oxo or a transfer of O.", "In 47 random cases with a rate, most of them small, a separate search from other random starts gave one over ten times higher in 1 (2%), by 300,000 times, and over ten times lower in 2.", "DFT refines only the potential's lowest saddle for a stage, unless that fails. "], "molecules": {"IrH(PF3)3": {"spin": "singlet", "charges_e": ["Ir -0.23"], "dipole_D": 0.33, "symmetry_number": 1}, "CH3CH2I": {"spin": "singlet", "reacting_bonds": ["C–I 2.13 Å, order 1.03"], "charges_e": ["C -0.08"], "dipole_D": 1.91, "symmetry_number": 1}, "IrH(C2H5)I(PF3)3": {"spin": "singlet", "reacting_bonds": ["Ir–C 2.17 Å, order 0.82", "Ir–I 2.67 Å, order 0.71"], "charges_e": ["Ir -0.08"], "dipole_D": 3.29, "symmetry_number": 1}}, "the_parted_bond_in_the_product": "C–I 3.37 Å, order 0.04", "reaction_enthalpy_at_298_K_kJ_mol": {"ωB97M-V": -139.7, "PW6B95-D3(BJ)": -128.2, "PBE0-D3(BJ)": -137.8, "r²SCAN-D4": -137.3, "range": "11.5 kJ/mol, 8% of their mean size", "signs": "agree"}, "of_which_zero_point_kJ_mol": 9.7, "reaction_entropy_at_298_K_J_mol_K": -207.5, "ωB97M-V_reaction_free_energy_at_1_bar_kJ_mol": {"100 °C": -61.7, "200 °C": -40.3, "300 °C": -18.8, "400 °C": 2.5}, "paths": [{"whole_spin": "singlet", "tries": 128, "path": "The lowest found. A lower one may exist.", "stages": [{"saddle_between": "the reactants' complex and the product, by descents on the potential, whose saddle is like this one", "imaginary_mode_cm-1": "472i", "enthalpy_over_the_free_reactants_at_298_K_kJ_mol": {"ωB97M-V": 66.5, "PW6B95-D3(BJ)": 60.7, "PBE0-D3(BJ)": 58.1, "r²SCAN-D4": 52.7, "range": "13.8 kJ/mol, 23% of their mean size", "signs": "agree"}, "of_which_zero_point_kJ_mol": 1.7, "entropy_at_298_K_J_mol_K": -197.7, "parting": ["C–I 2.58 Å, order 0.61"], "forming": ["Ir–C 2.77 Å, order 0.28", "Ir–I 2.75 Å, order 0.46"], "charge_on_the_first_reactants_atoms_e": -0.09, "structure_Å": "Ir 0.00 0.00 0.00; F -0.62 1.64 2.75; P 0.22 0.47 2.14; F 1.63 0.95 2.60; F -0.02 -0.58 3.27; F 2.46 1.87 -0.82; P 1.18 1.18 -1.38; F 0.55 2.42 -2.09; F 1.86 0.54 -2.65; F -2.86 0.61 -1.52; P -1.97 1.00 -0.30; F -3.05 0.88 0.81; F -2.00 2.55 -0.49; H 1.41 -0.78 0.24; C -0.96 -1.47 -3.02; H -0.88 -0.39 -3.18; H -2.01 -1.72 -2.82; H -0.67 -1.99 -3.96; C -0.05 -1.97 -1.94; H 0.96 -1.58 -1.95; H -0.02 -3.06 -1.86; I -1.40 -2.36 0.23"}], "lowest_complexes_found": [{"what": "the reactants' complex", "enthalpy_over_the_free_reactants_at_298_K_kJ_mol": {"ωB97M-V": -79.9, "PW6B95-D3(BJ)": -72.8, "PBE0-D3(BJ)": -82.9, "r²SCAN-D4": -75.1, "range": "10.1 kJ/mol, 13% of their mean size", "signs": "agree"}, "entropy_at_298_K_J_mol_K": -186.4, "parting": ["C–I 2.13 Å, order 0.99"], "forming": ["Ir–C 3.76 Å, order 0.00", "Ir–I 2.68 Å, order 0.46"], "charge_on_the_first_reactants_atoms_e": -0.24}]}], "rates": {"°C": [100, 200, 300, 400], "log10_rate_constant_cm3_per_molecule_and_s": {"ωB97M-V": [-26.1, -24.1, -22.7, -21.7], "PW6B95-D3(BJ)": [-25.3, -23.4, -22.2, -21.3], "PBE0-D3(BJ)": [-24.9, -23.1, -21.9, -21.1], "r²SCAN-D4": [-24.2, -22.5, -21.4, -20.6], "range": [1.9, 1.6, 1.3, 1.1]}, "ωB97M-V_log10_chance_per_collision": [-16.4, -14.4, -13.1, -12.2], "ωB97M-V_limited_at_300_°C_by": "a saddle", "ωB97M-V_tunnelling_factor_at_the_highest_saddle": [1.2, 1.1, 1.1, 1.0]}, "doubts": ["A single product has to lose its energy in collisions, so at a reactor's low pressure the rate can be far lower, or the product may fall apart in another way.", "Only side-on paths were sought, and none by attack on the carbon's back or by radicals."], "run_times": ["search over shapes, conformers and spins, with the learned potential OrbMol-v2, 3 runs (8 to 22 atoms): 19 to 128 s each on 4 vCPUs (AMD EPYC).", "ωB97X-D3(BJ) relaxations and vibrations, and single points in four functionals, in PySCF, 2 runs (14 to 22 atoms): 2,361 to 10,429 s each on 32 vCPUs (AMD EPYC).", "ωB97X-D3(BJ) relaxations and vibrations, and single points in four functionals, in PySCF (8 atoms): 100 s on 4 vCPUs (AMD EPYC).", "search for a reaction's path, with the learned potential OrbMol-v2, 2 runs (22 atoms): 761 to 907 s each on 16 vCPUs (AMD EPYC).", "ωB97X-D3(BJ) saddle search and vibrations, and single points in four functionals, in PySCF (22 atoms): 4,354 s on 32 vCPUs (AMD EPYC).", "ωB97X-D3(BJ) relaxation of a complex, its vibrations, and single points in four functionals, in PySCF (22 atoms): 6,666 s on 32 vCPUs (AMD EPYC)."]}